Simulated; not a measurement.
{"formula": "Ba3Bi2O6", "space_group": "P-1", "property": "infrared spectrum", "method": {"name": "r²SCAN, from the harmonic vibrations at Γ and the Born charges", "program": "our DFT code", "known_error": "In our tests of r²SCAN on 200 measured infrared and Raman lines of 41 crystals, half of the frequencies were within 1.6% and nine in ten within 7%, soft ones worst, but no intensity was compared with a measurement."}, "notes": ["By symmetry, the optical modes are 48Ag, seen in Raman spectra alone; and 48Au, seen in infrared spectra alone.", "Only a few kinds of bond are examined in naming a mode's motion, so it may also stretch others.", "The lines are at their harmonic, transverse frequencies. Stability away from Γ wasn't calculated. Intensities are areas, averaged over directions and for a mole of the formula as it's written. A relative one has the largest as 100, and is null where symmetry forbids the line. Only the main shares of the kinetic energy are given.", "The values leave out spin–orbit coupling."], "caution": "Some of these results are doubtful; see the notes after them.", "structure": {"cell": {"a": 6.344, "b": 9.93, "c": 12.091, "alpha": 74.26, "beta": 89.59, "gamma": 71.58}, "sites": [["Ba", "1a", 0, 0, 0], ["Ba", "2i", 0.1159, 0.7279, 0.7838], ["Ba", "2i", 0.1799, 0.6026, 0.1997], ["Ba", "2i", 0.4065, 0.2095, 0.4254], ["Ba", "2i", 0.4925, 0.0343, 0.799], ["Bi", "2i", 0.0475, 0.8916, 0.3836], ["Bi", "2i", 0.2535, 0.5029, 0.5742], ["Bi", "2i", 0.3497, 0.3398, 0.989], ["O", "2i", 0.0278, 0.4212, 0.3456], ["O", "2i", 0.1181, 0.8757, 0.2193], ["O", "2i", 0.2229, 0.0391, 0.3699], ["O", "2i", 0.2579, 0.9453, 0.6676], ["O", "2i", 0.2758, 0.32, 0.1562], ["O", "2i", 0.2798, 0.1553, 0.9752], ["O", "2i", 0.3049, 0.7449, 0.9835], ["O", "2i", 0.3115, 0.279, 0.6396], ["O", "2i", 0.4449, 0.5557, 0.6853]], "relaxed_in": "r²SCAN", "starting_structure": "a guess, made by putting other elements into another crystal's structure, and relaxing or resizing it with learned potentials"}, "values": {"infrared_active_lines": 48, "strongest_line_cm-1": 529, "its_intensity_km_per_mol": 751, "total_intensity_km_per_mol": 6905, "highest_polar_longitudinal_frequency_cm-1": 639, "lines": [{"frequency_cm-1": 36, "symmetry": "Au", "relative_intensity": 5, "raman_active": false, "kinetic_energy": "Ba 49%, Bi 35%, O 16%"}, {"frequency_cm-1": 36, "symmetry": "Au", "relative_intensity": 1, "raman_active": false, "kinetic_energy": "Bi 44%, Ba 33%, O 23%"}, {"frequency_cm-1": 38, "symmetry": "Ag", "relative_intensity": null, "raman_active": true, "kinetic_energy": "Ba 47%, Bi 37%, O 16%"}, {"frequency_cm-1": 41, "symmetry": "Au", "relative_intensity": 4, "raman_active": false, "kinetic_energy": "Ba 43%, O 33%, Bi 24%"}, {"frequency_cm-1": 44, "symmetry": "Ag", "relative_intensity": null, "raman_active": true, "kinetic_energy": "Ba 45%, Bi 39%, O 15%"}, {"frequency_cm-1": 46, "symmetry": "Ag", "relative_intensity": null, "raman_active": true, "kinetic_energy": "Bi 48%, Ba 37%", "motion": "shifts BiO₃ groups"}, {"frequency_cm-1": 49, "symmetry": "Ag", "relative_intensity": null, "raman_active": true, "kinetic_energy": "Ba 49%, O 26%, Bi 25%"}, {"frequency_cm-1": 52, "symmetry": "Au", "relative_intensity": 9, "raman_active": false, "kinetic_energy": "Bi 52%, Ba 27%, O 20%", "motion": "shifts BiO₃ groups"}, {"frequency_cm-1": 55, "symmetry": "Ag", "relative_intensity": null, "raman_active": true, "kinetic_energy": "Bi 52%, Ba 36%"}, {"frequency_cm-1": 58, "symmetry": "Au", "relative_intensity": 1, "raman_active": false, "kinetic_energy": "Ba 47%, Bi 43%"}, {"frequency_cm-1": 58, "symmetry": "Ag", "relative_intensity": null, "raman_active": true, "kinetic_energy": "Ba 66%, Bi 28%"}, {"frequency_cm-1": 61, "symmetry": "Au", "relative_intensity": 3, "raman_active": false, "kinetic_energy": "Ba 46%, Bi 40%"}, {"frequency_cm-1": 62, "symmetry": "Ag", "relative_intensity": null, "raman_active": true, "kinetic_energy": "Bi 52%, Ba 39%", "motion": "shifts BiO₃ groups"}, {"frequency_cm-1": 64, "symmetry": "Au", "relative_intensity": 2, "raman_active": false, "kinetic_energy": "Bi 63%, Ba 28%", "motion": "shifts BiO₃ groups"}, {"frequency_cm-1": 66, "symmetry": "Ag", "relative_intensity": null, "raman_active": true, "kinetic_energy": "Ba 47%, Bi 43%"}, {"frequency_cm-1": 69, "symmetry": "Au", "relative_intensity": 0, "raman_active": false, "kinetic_energy": "Ba 68%, Bi 27%"}, {"frequency_cm-1": 69, "symmetry": "Ag", "relative_intensity": null, "raman_active": true, "kinetic_energy": "Bi 51%, Ba 36%", "motion": "shifts BiO₃ groups"}, {"frequency_cm-1": 74, "symmetry": "Ag", "relative_intensity": null, "raman_active": true, "kinetic_energy": "Bi 56%, Ba 28%, O 16%", "motion": "shifts BiO₃ groups"}, {"frequency_cm-1": 75, "symmetry": "Au", "relative_intensity": 0, "raman_active": false, "kinetic_energy": "Ba 58%, Bi 29%"}, {"frequency_cm-1": 79, "symmetry": "Au", "relative_intensity": 0, "raman_active": false, "kinetic_energy": "Ba 78%, Bi 17%"}, {"frequency_cm-1": 82, "symmetry": "Ag", "relative_intensity": null, "raman_active": true, "kinetic_energy": "Bi 44%, Ba 41%"}, {"frequency_cm-1": 83, "symmetry": "Ag", "relative_intensity": null, "raman_active": true, "kinetic_energy": "Bi 49%, Ba 37%", "motion": "shifts BiO₃ groups"}, {"frequency_cm-1": 85, "symmetry": "Au", "relative_intensity": 3, "raman_active": false, "kinetic_energy": "Ba 55%, Bi 32%"}, {"frequency_cm-1": 86, "symmetry": "Ag", "relative_intensity": null, "raman_active": true, "kinetic_energy": "Ba 63%, Bi 28%"}, {"frequency_cm-1": 87, "symmetry": "Au", "relative_intensity": 4, "raman_active": false, "kinetic_energy": "Ba 69%, Bi 22%"}, {"frequency_cm-1": 89, "symmetry": "Au", "relative_intensity": 8, "raman_active": false, "kinetic_energy": "Ba 59%, Bi 33%"}, {"frequency_cm-1": 90, "symmetry": "Ag", "relative_intensity": null, "raman_active": true, "kinetic_energy": "Bi 46%, Ba 42%"}, {"frequency_cm-1": 98, "symmetry": "Ag", "relative_intensity": null, "raman_active": true, "kinetic_energy": "Ba 58%, Bi 33%"}, {"frequency_cm-1": 99, "symmetry": "Au", "relative_intensity": 6, "raman_active": false, "kinetic_energy": "Ba 73%, Bi 22%"}, {"frequency_cm-1": 101, "symmetry": "Ag", "relative_intensity": null, "raman_active": true, "kinetic_energy": "Ba 61%, Bi 28%"}, {"frequency_cm-1": 106, "symmetry": "Au", "relative_intensity": 8, "raman_active": false, "kinetic_energy": "Ba 60%, Bi 28%"}, {"frequency_cm-1": 107, "symmetry": "Ag", "relative_intensity": null, "raman_active": true, "kinetic_energy": "Ba 70%, Bi 18%"}, {"frequency_cm-1": 111, "symmetry": "Ag", "relative_intensity": null, "raman_active": true, "kinetic_energy": "Ba 75%, Bi 15%"}, {"frequency_cm-1": 113, "symmetry": "Au", "relative_intensity": 2, "raman_active": false, "kinetic_energy": "Ba 73%, Bi 20%"}, {"frequency_cm-1": 118, "symmetry": "Au", "relative_intensity": 5, "raman_active": false, "kinetic_energy": "Ba 39%, Bi 32%, O 29%"}, {"frequency_cm-1": 120, "symmetry": "Ag", "relative_intensity": null, "raman_active": true, "kinetic_energy": "Ba 59%, Bi 23%, O 18%"}, {"frequency_cm-1": 120, "symmetry": "Au", "relative_intensity": 19, "raman_active": false, "kinetic_energy": "Ba 62%, O 27%"}, {"frequency_cm-1": 121, "symmetry": "Ag", "relative_intensity": null, "raman_active": true, "kinetic_energy": "O 66%, Ba 19%", "motion": "turns BiO₃ groups"}, {"frequency_cm-1": 124, "symmetry": "Au", "relative_intensity": 3, "raman_active": false, "kinetic_energy": "Ba 50%, O 40%"}, {"frequency_cm-1": 128, "symmetry": "Au", "relative_intensity": 4, "raman_active": false, "kinetic_energy": "Ba 52%, O 38%"}, {"frequency_cm-1": 130, "symmetry": "Ag", "relative_intensity": null, "raman_active": true, "kinetic_energy": "Ba 61%, O 25%"}, {"frequency_cm-1": 133, "symmetry": "Au", "relative_intensity": 9, "raman_active": false, "kinetic_energy": "Ba 65%, O 21%"}, {"frequency_cm-1": 135, "symmetry": "Au", "relative_intensity": 11, "raman_active": false, "kinetic_energy": "Ba 74%"}, {"frequency_cm-1": 138, "symmetry": "Ag", "relative_intensity": null, "raman_active": true, "kinetic_energy": "O 75%, Ba 16%", "motion": "turns BiO₃ groups"}, {"frequency_cm-1": 142, "symmetry": "Ag", "relative_intensity": null, "raman_active": true, "kinetic_energy": "Ba 51%, Bi 26%, O 23%"}, {"frequency_cm-1": 145, "symmetry": "Au", "relative_intensity": 20, "raman_active": false, "kinetic_energy": "O 53%, Ba 28%, Bi 20%"}, {"frequency_cm-1": 148, "symmetry": "Au", "relative_intensity": 15, "raman_active": false, "kinetic_energy": "Ba 56%, O 37%"}, {"frequency_cm-1": 154, "symmetry": "Ag", "relative_intensity": null, "raman_active": true, "kinetic_energy": "Ba 44%, O 43%"}, {"frequency_cm-1": 157, "symmetry": "Ag", "relative_intensity": null, "raman_active": true, "kinetic_energy": "O 79%", "motion": "turns BiO₃ groups"}, {"frequency_cm-1": 165, "symmetry": "Au", "relative_intensity": 2, "raman_active": false, "kinetic_energy": "O 77%, Ba 16%", "motion": "turns BiO₃ groups"}, {"frequency_cm-1": 166, "symmetry": "Au", "relative_intensity": 4, "raman_active": false, "kinetic_energy": "O 93%", "motion": "turns BiO₃ groups"}, {"frequency_cm-1": 168, "symmetry": "Ag", "relative_intensity": null, "raman_active": true, "kinetic_energy": "O 81%", "motion": "turns BiO₃ groups"}, {"frequency_cm-1": 175, "symmetry": "Ag", "relative_intensity": null, "raman_active": true, "kinetic_energy": "O 88%", "motion": "turns BiO₃ groups"}, {"frequency_cm-1": 177, "symmetry": "Au", "relative_intensity": 11, "raman_active": false, "kinetic_energy": "O 84%", "motion": "turns BiO₃ groups"}, {"frequency_cm-1": 178, "symmetry": "Ag", "relative_intensity": null, "raman_active": true, "kinetic_energy": "O 88%", "motion": "turns BiO₃ groups"}, {"frequency_cm-1": 182, "symmetry": "Au", "relative_intensity": 13, "raman_active": false, "kinetic_energy": "O 78%", "motion": "turns BiO₃ groups"}, {"frequency_cm-1": 186, "symmetry": "Ag", "relative_intensity": null, "raman_active": true, "kinetic_energy": "O 87%", "motion": "turns BiO₃ groups"}, {"frequency_cm-1": 196, "symmetry": "Au", "relative_intensity": 18, "raman_active": false, "kinetic_energy": "O 87%", "motion": "turns BiO₃ groups"}, {"frequency_cm-1": 208, "symmetry": "Au", "relative_intensity": 5, "raman_active": false, "kinetic_energy": "O 91%", "motion": "turns BiO₃ groups"}, {"frequency_cm-1": 210, "symmetry": "Ag", "relative_intensity": null, "raman_active": true, "kinetic_energy": "O 89%", "motion": "turns BiO₃ groups"}, {"frequency_cm-1": 241, "symmetry": "Au", "relative_intensity": 28, "raman_active": false, "kinetic_energy": "O 90%", "motion": "bends BiO₃ groups"}, {"frequency_cm-1": 250, "symmetry": "Au", "relative_intensity": 20, "raman_active": false, "kinetic_energy": "O 96%", "motion": "bends BiO₃ groups"}, {"frequency_cm-1": 251, "symmetry": "Ag", "relative_intensity": null, "raman_active": true, "kinetic_energy": "O 96%", "motion": "bends BiO₃ groups"}, {"frequency_cm-1": 262, "symmetry": "Ag", "relative_intensity": null, "raman_active": true, "kinetic_energy": "O 94%", "motion": "bends BiO₃ groups"}, {"frequency_cm-1": 265, "symmetry": "Au", "relative_intensity": 47, "raman_active": false, "kinetic_energy": "O 93%", "motion": "bends BiO₃ groups"}, {"frequency_cm-1": 266, "symmetry": "Ag", "relative_intensity": null, "raman_active": true, "kinetic_energy": "O 95%", "motion": "bends BiO₃ groups"}, {"frequency_cm-1": 268, "symmetry": "Ag", "relative_intensity": null, "raman_active": true, "kinetic_energy": "O 95%", "motion": "bends BiO₃ groups"}, {"frequency_cm-1": 274, "symmetry": "Au", "relative_intensity": 36, "raman_active": false, "kinetic_energy": "O 95%", "motion": "bends BiO₃ groups"}, {"frequency_cm-1": 278, "symmetry": "Ag", "relative_intensity": null, "raman_active": true, "kinetic_energy": "O 97%", "motion": "bends BiO₃ groups"}, {"frequency_cm-1": 281, "symmetry": "Au", "relative_intensity": 4, "raman_active": false, "kinetic_energy": "O 96%", "motion": "bends BiO₃ groups"}, {"frequency_cm-1": 296, "symmetry": "Au", "relative_intensity": 33, "raman_active": false, "kinetic_energy": "O 93%", "motion": "bends BiO₃ groups"}, {"frequency_cm-1": 299, "symmetry": "Ag", "relative_intensity": null, "raman_active": true, "kinetic_energy": "O 94%", "motion": "bends BiO₃ groups"}, {"frequency_cm-1": 312, "symmetry": "Au", "relative_intensity": 25, "raman_active": false, "kinetic_energy": "O 96%", "motion": "bends BiO₃ groups"}, {"frequency_cm-1": 325, "symmetry": "Ag", "relative_intensity": null, "raman_active": true, "kinetic_energy": "O 96%", "motion": "bends BiO₃ groups"}, {"frequency_cm-1": 326, "symmetry": "Au", "relative_intensity": 15, "raman_active": false, "kinetic_energy": "O 95%", "motion": "bends BiO₃ groups"}, {"frequency_cm-1": 333, "symmetry": "Ag", "relative_intensity": null, "raman_active": true, "kinetic_energy": "O 96%", "motion": "bends BiO₃ groups"}, {"frequency_cm-1": 351, "symmetry": "Au", "relative_intensity": 6, "raman_active": false, "kinetic_energy": "O 96%", "motion": "bends BiO₃ groups"}, {"frequency_cm-1": 362, "symmetry": "Ag", "relative_intensity": null, "raman_active": true, "kinetic_energy": "O 95%", "motion": "bends BiO₃ groups"}, {"frequency_cm-1": 496, "symmetry": "Au", "relative_intensity": 49, "raman_active": false, "kinetic_energy": "O 93%", "motion": "stretches Bi–O antisymmetrically"}, {"frequency_cm-1": 503, "symmetry": "Au", "relative_intensity": 93, "raman_active": false, "kinetic_energy": "O 94%", "motion": "stretches Bi–O antisymmetrically"}, {"frequency_cm-1": 506, "symmetry": "Ag", "relative_intensity": null, "raman_active": true, "kinetic_energy": "O 93%", "motion": "stretches Bi–O antisymmetrically"}, {"frequency_cm-1": 510, "symmetry": "Ag", "relative_intensity": null, "raman_active": true, "kinetic_energy": "O 93%", "motion": "stretches Bi–O antisymmetrically"}, {"frequency_cm-1": 513, "symmetry": "Ag", "relative_intensity": null, "raman_active": true, "kinetic_energy": "O 94%", "motion": "stretches Bi–O antisymmetrically"}, {"frequency_cm-1": 514, "symmetry": "Au", "relative_intensity": 73, "raman_active": false, "kinetic_energy": "O 94%", "motion": "stretches Bi–O antisymmetrically"}, {"frequency_cm-1": 523, "symmetry": "Au", "relative_intensity": 61, "raman_active": false, "kinetic_energy": "O 94%", "motion": "stretches Bi–O antisymmetrically"}, {"frequency_cm-1": 528, "symmetry": "Ag", "relative_intensity": null, "raman_active": true, "kinetic_energy": "O 93%", "motion": "stretches Bi–O antisymmetrically"}, {"frequency_cm-1": 529, "symmetry": "Au", "relative_intensity": 100, "raman_active": false, "kinetic_energy": "O 93%", "motion": "stretches Bi–O antisymmetrically"}, {"frequency_cm-1": 548, "symmetry": "Ag", "relative_intensity": null, "raman_active": true, "kinetic_energy": "O 94%", "motion": "stretches Bi–O antisymmetrically"}, {"frequency_cm-1": 550, "symmetry": "Au", "relative_intensity": 53, "raman_active": false, "kinetic_energy": "O 94%", "motion": "stretches Bi–O antisymmetrically"}, {"frequency_cm-1": 585, "symmetry": "Ag", "relative_intensity": null, "raman_active": true, "kinetic_energy": "O 94%", "motion": "stretches Bi–O antisymmetrically"}, {"frequency_cm-1": 595, "symmetry": "Au", "relative_intensity": 74, "raman_active": false, "kinetic_energy": "O 96%", "motion": "stretches Bi–O symmetrically"}, {"frequency_cm-1": 607, "symmetry": "Ag", "relative_intensity": null, "raman_active": true, "kinetic_energy": "O 96%", "motion": "stretches Bi–O symmetrically"}, {"frequency_cm-1": 614, "symmetry": "Ag", "relative_intensity": null, "raman_active": true, "kinetic_energy": "O 95%", "motion": "stretches Bi–O symmetrically"}, {"frequency_cm-1": 617, "symmetry": "Au", "relative_intensity": 2, "raman_active": false, "kinetic_energy": "O 95%", "motion": "stretches Bi–O symmetrically"}, {"frequency_cm-1": 628, "symmetry": "Au", "relative_intensity": 3, "raman_active": false, "kinetic_energy": "O 95%", "motion": "stretches Bi–O"}, {"frequency_cm-1": 635, "symmetry": "Ag", "relative_intensity": null, "raman_active": true, "kinetic_energy": "O 96%", "motion": "stretches Bi–O symmetrically"}]}, "ground_state": {"method": "r²SCAN", "program": "our DFT code", "energy_above_hull_meV_per_atom": 0, "magnetic_order": "none"}, "notes_on_the_results": {"notes": ["The second strongest line, at 503 cm⁻¹, is 93% as strong as the strongest, so a small error could make them change places.", "The Born charges, as means over directions and each element's atoms, are 2.81 for Ba, 2.52 for Bi and −2.25 for O. A line's dipole needn't follow from the mean Born charges, since their principal values run from 2.31 to 3.37 for Ba, from 1.60 to 3.22 for Bi and from −3.61 to −1.46 for O.", "The remaining notes are on the crystal's structure and ground state.", "An estimate puts this formula's other structure higher. It rests on a stored DFT result in VASP's r²SCAN, shifted by a fit to the scale of our DFT code's r²SCAN. Only the shift depends on a structure that a learned potential relaxed.", "Without spin–orbit coupling, a wide gap in r²SCAN of an oxide of Bi is typically within about 10% of the measured edge of absorption."]}, "run_times": {"this_property": ["Our DFT code, r²SCAN DFPT Γ-point phonons, permittivity and Born charges with their ground state (33 atoms, 18 k-points, further k-points of its own for the field's response): 3.3 min on 16 vCPUs (AMD EPYC).", "Our DFT code, r²SCAN DFPT Γ-point phonons with their ground state (33 atoms, 72 k-points): 17 min on 16 vCPUs (AMD EPYC).", "Together these used 5.4 vCPU-hours."]}}